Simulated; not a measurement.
{"formula": "Ti10AuSb5", "space_group": "I422", "property": "plasma frequency and Fermi velocity", "method": {"name": "r²SCAN", "program": "The DFT code and BoltzTraP2 26.3.1", "known_error": "In our tests on 28 metals, its plasma frequencies missed the measured ones by 13% in the median and were mostly too high, most of all in the magnets Fe and FeSn, at 1.7 and 2.6 times the measured."}, "notes": ["BoltzTraP2 interpolated the bands from 468 irreducible k-points. The sums over the Fermi surface are at 300 K, without spin–orbit coupling. The plasma frequency is Drude's, unscreened. All electrons are taken to have one mean free path λ, which isn't calculated. Correlations that make electrons heavier are left out."], "structure": {"cell": {"a": 10.498, "c": 5.317}, "sites": [["Ti", "4c", 0, 0.5, 0], ["Ti", "16k", 0.0768, 0.2262, 0.7479], ["Au", "2a", 0, 0, 0], ["Sb", "2b", 0, 0, 0.5], ["Sb", "8j", 0.3365, 0.8365, 0.25]], "relaxed_in": "r²SCAN", "starting_structure": "a guess, made by putting other elements into another crystal's structure, and relaxing or resizing it with learned potentials"}, "values": {"plasma_frequency_eV": 1.85, "rms_fermi_velocity_1e5_m_per_s": 1.95, "resistivity_times_mean_free_path_1e-16_ohm_m2": 30.9, "lowest_plasma_frequency_eV": 1.1, "highest_plasma_frequency_eV": 2.8, "resistivity_times_mean_free_path_along_best_axis_1e-16_ohm_m2": 15.0, "resistivity_times_mean_free_path_along_worst_axis_1e-16_ohm_m2": 65.8}, "ground_state": {"method": "r²SCAN", "program": "dft", "energy_above_hull_meV_per_atom": 0, "magnetic_order": "none"}, "notes_on_the_results": {"notes": ["The plasma frequency is 1.10 eV in the ab plane and 2.80 along c, with a root mean square of 1.85. On their own k-mesh, these sums have 0.63 states per eV and atom at the Fermi level.", "The resistivity times λ is 65.8 × 10⁻¹⁶ Ω m² in the ab plane and 15.0 along c, with a harmonic mean of 30.9."]}, "run_times": {"this_property": ["r²SCAN single point with band energies, 7 runs (16 atoms, 160 k-points): from 14 s (bands at 42 k-points) to 81 s (bands at 468 k-points) on 16 vCPUs (AMD EPYC), summing to 6.3 min.", "BoltzTraP2, band interpolation and Boltzmann transport, 4 runs (16 atoms, 10 bands): from 4 s (210 irreducible k-points) to 7 s (468 irreducible k-points) on 4 vCPUs (Intel Xeon), summing to 24 s.", "Together these used 1.7 vCPU-hours."]}}